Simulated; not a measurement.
{"series": "Selective deposition: MoCl₅ [molybdenum pentachloride] on a layer of tBuCOOH [pivalic acid] on each surface", "what_changes": "the surface", "about": "These values are gathered from the members' own records, and the series may have further members that aren't given here. A pair of members is compared in the methods that have both. The methods disagree on it if two put it in opposite orders, each by more than any stated margin, and it's otherwise too close to tell if one is within that margin. Signs are counted likewise. A percentage is null where the mean size is within the margin. Agreement between methods doesn't show that they're right.", "quantities": [{"quantity": "the whole precursor's adsorption energy on the full layer, in eV", "methods_and_checks": ["Plane-wave PAW DFT on slabs in the DFT code. Learned potentials proposed the structures, r²SCAN+rVV10 converged them, and any other method is a single point on those. Energies have no zero-point terms. Each member has the fastest of its searched reactions, by transition-state theory at 250 °C and 10 Pa, so the sort can change along the series. A product can fall back until its by-product leaves, or until a further step uses it up, which is assumed to take a second. An H atom that splits off an arriving molecule on a metal is assumed not to return. The layer is one packing in a small periodic cell, on an ideal slab, and a missing molecule repeats in every cell. A real layer has a range of gaps, and boundaries and dirt, and can spread aside to make room. A co-reactant can also change it, as by hydrolysing a silane's remaining ligands. So these numbers don't say whether a real film grows. No barrier in a layer has been checked against a measurement. Forty cases on layers were searched again, from another seed and with twice the effort. In r²SCAN+rVV10, 76 bound states moved by 0.06 eV on average (5% of the binding), and three were lower by 0.2 to 0.9 eV. 126 reactions' tops moved by 0.15 eV (13% of their mean distance from the gas's level): 12 were lower by 0.2 to 1.3 eV, and 14 higher by 0.2 to 1.0. So the fastest rate at 250 °C moved over a hundredfold on 17 of 75 faces. Both searches share their potentials and their rules for sites, and can miss the same path. These are calculated steps on ideal slabs, and no forecast of whether or where a film grows, even where the methods agree. A rule that we built on such steps called 22 of 50 published cases of selective deposition rightly (44%), where always saying “no selectivity” gets 25."], "members": [{"member": "amorphous Al₂O₃ with 7.2 OH per nm²", "r²SCAN+rVV10": -0.43, "rev-vdW-DF2": -0.36, "optB88-vdW": -0.57, "HSE06-D3(BJ)": -0.52}, {"member": "amorphous SiO₂ with 4.1 OH per nm²", "r²SCAN+rVV10": -0.93, "rev-vdW-DF2": -0.76, "optB88-vdW": -1.11, "HSE06-D3(BJ)": -0.97}, {"member": "bare Mo(110)", "note": "It's held by a transfer of charge, with no bond, and so this depends on its coverage.", "r²SCAN+rVV10": -1.14, "rev-vdW-DF2": -0.81, "optB88-vdW": -1.0}, {"member": "bare TiN(100)", "note": "It's held by a transfer of charge, with no bond, and so this depends on its coverage.", "r²SCAN+rVV10": -1.63, "rev-vdW-DF2": -1.23, "optB88-vdW": -1.46}]}, {"quantity": "the energy of the fastest reaction's top on the full layer, from the reactants, in eV"}, {"quantity": "the whole precursor's adsorption energy on the layer with one molecule missing, in eV", "methods_and_checks": ["Plane-wave PAW DFT on slabs in the DFT code. Learned potentials proposed the structures, r²SCAN+rVV10 converged them, and any other method is a single point on those. Energies have no zero-point terms. Each member has the fastest of its searched reactions, by transition-state theory at 250 °C and 10 Pa, so the sort can change along the series. A product can fall back until its by-product leaves, or until a further step uses it up, which is assumed to take a second. An H atom that splits off an arriving molecule on a metal is assumed not to return. The layer is one packing in a small periodic cell, on an ideal slab, and a missing molecule repeats in every cell. A real layer has a range of gaps, and boundaries and dirt, and can spread aside to make room. A co-reactant can also change it, as by hydrolysing a silane's remaining ligands. So these numbers don't say whether a real film grows. No barrier in a layer has been checked against a measurement. Forty cases on layers were searched again, from another seed and with twice the effort. In r²SCAN+rVV10, 76 bound states moved by 0.06 eV on average (5% of the binding), and three were lower by 0.2 to 0.9 eV. 126 reactions' tops moved by 0.15 eV (13% of their mean distance from the gas's level): 12 were lower by 0.2 to 1.3 eV, and 14 higher by 0.2 to 1.0. So the fastest rate at 250 °C moved over a hundredfold on 17 of 75 faces. Both searches share their potentials and their rules for sites, and can miss the same path. These are calculated steps on ideal slabs, and no forecast of whether or where a film grows, even where the methods agree. A rule that we built on such steps called 22 of 50 published cases of selective deposition rightly (44%), where always saying “no selectivity” gets 25."], "members": [{"member": "amorphous Al₂O₃ with 7.2 OH per nm²", "rev-vdW-DF2": -0.71, "optB88-vdW": -1.02, "HSE06-D3(BJ)": -0.95}, {"member": "amorphous SiO₂ with 4.1 OH per nm²", "r²SCAN+rVV10": -1.04, "rev-vdW-DF2": -0.87, "optB88-vdW": -1.19, "HSE06-D3(BJ)": -1.12}, {"member": "bare Mo(110)", "note": "No sound bound state of the whole precursor was found, but a pose reacted as DFT relaxed it."}, {"member": "bare TiN(100)", "note": "It's held by a transfer of charge, with no bond, and so this depends on its coverage.", "r²SCAN+rVV10": -1.76, "rev-vdW-DF2": -1.3, "optB88-vdW": -1.54}]}, {"quantity": "the energy of the fastest reaction's top on the layer with one molecule missing, from the reactants, in eV"}]}